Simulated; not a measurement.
{"series": "Substitutional Ta at the prismatic ⟨a⟩ edge dislocation in hcp elements", "what_changes": "the host", "about": "These values are gathered from the members' own records, and the series may have further members that aren't given here. A pair of members is compared in the methods that have both. The methods disagree on it if two put it in opposite orders, each by more than any stated margin, and it's otherwise too close to tell if one is within that margin. Signs are counted likewise. A percentage is null where the mean size is within the margin. Agreement between methods doesn't show that they're right.", "quantities": [{"quantity": "the binding energy at the best place found, in eV (positive for attraction)", "methods_and_checks": ["Plane-wave PAW DFT, on periodic arrays of dislocations 1 to 4 nm apart. PBEsol relaxed the structures, or RPBE those of Fe, Co and Ni, and the other methods are single points. This kind of calculation narrowly missed its check against measurements. r²SCAN gave 9 of 13 bindings within a factor of 1.5 (median error 18%), while H in Al, N in Fe, O in Ta and Ag in Al were 36 to 70% too weak. Differences between like cases had 13 of 16 signs right, but a median error of 53%, where 50% was allowed. That covers only the hosts Al, Fe, Ni, Cu, Ag, Ta and W."], "members": [{"member": "Ti", "PBEsol": 0.2, "RPBE": 0.17}, {"member": "Co", "note": "Its record lists doubts."}, {"member": "Zr"}, {"member": "Ru"}]}]}